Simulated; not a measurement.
{"material": "Fd-3m Si(100) on Pnma GeS(001)", "family": "junctions of semiconductors and insulators", "design": {"substrate": "GeS", "film": "Si", "fit": 1}, "method": "One abrupt interface between two stoichiometric slabs in vacuum, at 0 K, with the film strained to the substrate. Indices are on the axes of each space group's standard setting. Each crystal was relaxed beforehand in r²SCAN+rVV10 in VASP. The learned potential PET-MAD ranked its faces and endings, and with D3 chose the arrangement, and but for magnetic metals and some other magnets set the film's thinning and inner displacements and each slab's far face, which DFT holds as they are. r²SCAN+rVV10 in our DFT code (PAW, 480 eV, dipole correction) relaxed up to 6 Å on each side of the interface, and the same atoms of each slab alone, for up to three pairs of endings. The values are those of the pair with the highest work of separation less the cost of its two cuts, which is the potential's less what the bare slabs gain in DFT. Band edges are those of the unstrained bulk crystals in HSE06, plus any spin–orbit shift from r²SCAN in VASP, lined up by the atoms' potentials in each slab's middle, and followed to the interface along any field there.", "check_against_measurements": {"summary": "The valence offsets were compared with published measurements on 103 pairs, whatever face was measured, and the conduction offsets on 40, many of them derived from measured gaps. They were 0.91 and 0.93 eV off (root mean square). Half of the valence offsets were within 0.38 eV, but 19 missed by over 1 eV, and the worst by 3.9 eV. Sorted afterwards, those with a face that is said to be made neutral by a partly filled plane, or with a warning of a field, did no better than predicting no change, and those with a gap of over 6 eV were about 1.2 eV off. The work and the dipole are unchecked. About a fifth of the library was added after this comparison: most of its magnets, ordered alloys and semimetals, every crystal of over 24 atoms, and those with Pr, Nd or a noble gas.", "properties": {"valence offset": {"bar": "missed, with a mean error in a change of 0.92 eV, against a bar of 0.35 and 1.76 for predicting no change", "least_change_taken_as_resolved": "0.95 eV"}, "conduction offset": {"bar": "missed, with a mean error in a change of 0.70 eV, against a bar of 0.35 and 1.42 for predicting no change", "least_change_taken_as_resolved": "0.95 eV"}}}, "known_limit": "Our DFT code often warns that a k-mesh, which is shifted off Γ, lacks the crystal's symmetry. For 107 bulk crystals with that warning, the HSE06 gaps were within 0.1 eV of VASP's. Its effect on the slabs is untested.", "warnings": ["Nothing tests how far the two crystals would react in time, or whether this interface could be grown. Other faces, endings or oxygen contents can give very different values."], "caution": "Some of these results are doubtful; see the notes after them.", "substrate": {"formula": "GeS", "space_group": "Pnma", "lattice_lengths_A": [10.519, 3.602, 4.409], "face": "(001)", "cells_in_the_ending": 1, "outer_planes_before_relaxing": "Ge, S₂ at 1.6 Å, Ge at 2.2 Å", "on_the_relaxed_bare_face": "each element's outermost atom lies at a depth of 0.0 Å for Ge and 1.2 Å for S", "hse06_gap_eV": 1.69, "r2scan_rvv10_gap_without_spin_orbit_coupling_eV": 1.3, "spin_orbit_coupling_included": true, "bare_ionisation_energy_eV": 5.11, "bare_electron_affinity_eV": 3.42}, "film": {"formula": "Si", "space_group": "Fd-3m", "lattice_lengths_A": [5.431, 5.431, 5.431], "face": "(100)", "cells_in_the_ending": 1, "outer_planes_before_relaxing": "Si, Si at 1.4 Å, Si at 2.7 Å", "note": "The lattice lengths are the unstrained crystal's, and the bare levels the strained film's.", "hse06_gap_eV": 1.12, "r2scan_rvv10_gap_without_spin_orbit_coupling_eV": 0.72, "spin_orbit_coupling_included": false, "bare_ionisation_energy_eV": 5.3, "bare_electron_affinity_eV": 4.19}, "fit": "8 cells of Si(100) on 3 of GeS(001), with [010] along [100], in 113.7 Å² and 272 atoms; the film is strained by −0.5% and −3.2% in the plane and +1.7% along its normal", "values": {"valence_offset_eV": -0.03, "conduction_offset_eV": -0.6, "work_of_separation_J_per_m2": 1.11, "shortest_distance_across_A": 2.13, "interface_dipole_eV": 0.17, "alignment": "between types I and II, as the two valence edges are nearly level"}, "standard_errors": {}, "definitions": {"valence_offset_eV": "The film's valence edge less the substrate's.", "conduction_offset_eV": "The film's conduction edge less the substrate's.", "work_of_separation_J_per_m2": "The energy to part the interface into two relaxed slabs, with the film still strained.", "shortest_distance_across_A": "The shortest distance between an atom of the substrate and one of the film.", "interface_dipole_eV": "How far joining raises the film's levels against the substrate's, from where a common vacuum level puts them."}, "search": ["the learned potential PET-MAD, with D3's dispersion, relaxed 32 placings, and has a work of separation of 1.12 J/m² for this one", "GeS ends, before relaxing and in one cell of its face, in Ge, S₂ at 1.6 Å, Ge at 2.2 Å", "Si ends, before relaxing and in one cell of its face, in Si, Si at 1.4 Å, Si at 2.7 Å", "the far face of Si, away from the interface, is capped with hydrogen, which the count of atoms includes"], "other_endings": [], "bonding": "shortest distance across 2.13 Å (Si–S, the film's atom first); contacts within 1.17 times their covalent radii and 0.7 Å of both atoms' shortest: Si–S 3.5 per nm² at 2.13–2.25 Å, Si–Ge 3.5 per nm² at 2.41–2.58 Å", "structure": {"cell_A": [[0.0, 10.519, 0.0], [-10.806, 0.0, 0.0], [0.0, 0.0, 60.48]], "symbols": "Ge S S Ge Ge S S Ge Ge S S Ge Ge S S Ge Ge S S Ge Ge S S Ge Ge S S Ge Ge S S Ge Ge S S Ge Ge S S Ge Ge S S Ge Ge S S Ge Ge S S Ge Ge S S Ge Ge S S Ge Ge S S Ge Ge S S Ge Ge S S Ge Ge S S Ge Ge S S Ge Ge S S Ge Ge S S Ge Ge S S Ge Ge S S Ge Ge S S Ge Ge S S Ge Ge S S Ge Ge S S Ge Ge S S Ge Ge S S Ge Si Si Si Si Si Si Si Si Si Si Si Si Si Si Si Si Si H H Si Si Si Si Si Si Si Si Si Si Si Si Si Si Si Si Si H H Si Si Si Si Si Si Si Si Si Si Si Si Si Si Si Si Si H H Si Si Si Si Si Si Si Si Si Si Si Si Si Si Si Si Si H H Si Si Si Si Si Si Si Si Si Si Si Si Si Si Si Si Si H H Si Si Si Si Si Si Si Si Si Si Si Si Si Si Si Si Si H H Si Si Si Si Si Si Si Si Si Si Si Si Si Si Si Si Si H H Si Si Si Si Si Si Si Si Si Si Si Si Si Si Si Si Si H H", "substrate_atoms": 120, "positions_from_the_learned_potential_A": [[-4.5, 0.47, 6.52], [-6.3, 1.48, 7.79], [-4.5, 8.92, 7.81], [-6.31, 3.92, 8.28], [-6.3, 9.25, 9.4], [-4.5, 3.63, 9.86], [-6.3, 6.89, 9.98], [-4.5, 1.26, 10.59], [-4.5, 6.58, 11.58], [-6.3, 1.61, 12.17], [-4.5, 8.92, 12.28], [-6.3, 3.96, 12.83], [-6.3, 9.22, 13.88], [-4.5, 3.66, 14.43], [-6.3, 6.85, 14.49], [-4.5, 1.3, 15.04], [-4.5, 6.56, 16.08], [-6.3, 1.59, 16.63], [-4.5, 8.92, 16.69], [-6.3, 3.96, 17.24], [-6.3, 9.22, 18.29], [-4.5, 3.66, 18.84], [-6.3, 6.85, 18.9], [-4.5, 1.3, 19.45], [-4.5, 6.56, 20.49], [-6.3, 1.59, 21.04], [-4.5, 8.92, 21.1], [-6.3, 3.96, 21.65], [-6.3, 9.22, 22.7], [-4.5, 3.69, 23.26], [-6.31, 6.89, 23.2], [-4.49, 1.34, 23.92], [-4.59, 6.55, 24.87], [-6.32, 1.64, 25.43], [-4.49, 8.92, 25.54], [-6.37, 4.06, 28.23], [-6.29, 10.06, 26.8], [-3.72, 0.94, 28.64], [-6.38, 7.79, 28.71], [-4.68, 5.95, 28.67], [-0.89, 0.47, 6.52], [-2.69, 1.48, 7.79], [-0.9, 8.92, 7.81], [-2.7, 3.92, 8.28], [-2.7, 9.25, 9.4], [-0.9, 3.63, 9.86], [-2.7, 6.89, 9.98], [-0.89, 1.26, 10.59], [-0.9, 6.58, 11.58], [-2.69, 1.61, 12.17], [-0.9, 8.92, 12.28], [-2.7, 3.96, 12.83], [-2.7, 9.22, 13.88], [-0.9, 3.66, 14.43], [-2.7, 6.85, 14.49], [-0.9, 1.3, 15.04], [-0.9, 6.56, 16.08], [-2.7, 1.59, 16.63], [-0.9, 8.92, 16.69], [-2.7, 3.96, 17.24], [-2.7, 9.22, 18.29], [-0.9, 3.66, 18.84], [-2.7, 6.85, 18.9], [-0.9, 1.3, 19.45], [-0.9, 6.56, 20.49], [-2.7, 1.59, 21.04], [-0.9, 8.92, 21.1], [-2.7, 3.96, 21.65], [-2.7, 9.22, 22.7], [-0.9, 3.7, 23.27], [-2.73, 6.85, 23.34], [-0.92, 1.4, 24.01], [-0.88, 6.41, 24.86], [-2.72, 1.57, 25.59], [-0.86, 8.76, 25.55], [-3.24, 2.89, 27.55], [-2.68, 8.93, 27.12], [-0.79, 3.32, 28.48], [-2.79, 6.42, 27.35], [-0.9, 6.26, 28.94], [-8.1, 0.47, 6.52], [-9.9, 1.48, 7.79], [-8.1, 8.92, 7.81], [-9.91, 3.92, 8.28], [-9.9, 9.25, 9.4], [-8.11, 3.63, 9.86], [-9.9, 6.89, 9.98], [-8.1, 1.26, 10.59], [-8.1, 6.58, 11.58], [-9.9, 1.61, 12.17], [-8.1, 8.92, 12.28], [-9.91, 3.96, 12.83], [-9.91, 9.22, 13.88], [-8.1, 3.66, 14.43], [-9.91, 6.85, 14.49], [-8.1, 1.3, 15.04], [-8.1, 6.56, 16.08], [-9.91, 1.59, 16.63], [-8.1, 8.92, 16.69], [-9.91, 3.96, 17.24], [-9.91, 9.22, 18.29], [-8.1, 3.66, 18.84], [-9.91, 6.85, 18.9], [-8.1, 1.3, 19.45], [-8.1, 6.56, 20.49], [-9.91, 1.59, 21.04], [-8.1, 8.92, 21.1], [-9.91, 3.96, 21.65], [-9.91, 9.22, 22.7], [-8.11, 3.66, 23.25], [-9.85, 6.85, 23.32], [-8.12, 1.3, 23.89], [-8.02, 6.55, 24.88], [-9.9, 1.5, 25.55], [-8.09, 8.92, 25.56], [-9.32, 2.91, 27.44], [-9.89, 8.9, 27.19], [-8.74, 1.02, 28.66], [-9.83, 6.38, 27.37], [-8.06, 5.98, 28.91], [-3.4, 1.16, 52.57], [-4.98, 2.24, 51.26], [-6.32, 0.92, 49.89], [-4.96, 10.14, 48.51], [-3.61, 0.93, 47.13], [-4.96, 2.24, 45.75], [-6.31, 0.93, 44.37], [-4.96, 10.13, 42.99], [-3.61, 0.93, 41.61], [-4.96, 2.24, 40.23], [-6.31, 0.93, 38.85], [-4.96, 10.13, 37.47], [-3.61, 0.93, 36.09], [-4.94, 2.24, 34.67], [-6.35, 0.91, 33.32], [-4.97, 10.21, 31.85], [-4.2, 1.57, 30.63], [-2.38, 2.22, 52.78], [-3.75, 0.76, 53.96], [-3.4, 6.42, 52.57], [-4.98, 7.5, 51.26], [-6.32, 6.18, 49.89], [-4.96, 4.88, 48.51], [-3.61, 6.19, 47.13], [-4.96, 7.5, 45.75], [-6.31, 6.19, 44.37], [-4.96, 4.87, 42.99], [-3.61, 6.19, 41.61], [-4.96, 7.5, 40.23], [-6.31, 6.19, 38.85], [-4.96, 4.87, 37.47], [-3.61, 6.19, 36.09], [-4.92, 7.54, 34.68], [-6.35, 6.13, 33.46], [-4.99, 4.86, 32.08], [-4.07, 6.64, 30.89], [-2.38, 7.48, 52.78], [-3.75, 6.02, 53.96], [-0.7, 9.05, 52.57], [-2.28, 10.13, 51.26], [-3.62, 8.81, 49.89], [-2.26, 7.51, 48.51], [-0.91, 8.82, 47.13], [-2.26, 10.13, 45.75], [-3.61, 8.82, 44.37], [-2.26, 7.5, 42.99], [-0.91, 8.82, 41.61], [-2.26, 10.13, 40.23], [-3.61, 8.82, 38.85], [-2.26, 7.5, 37.47], [-0.91, 8.82, 36.09], [-2.25, 10.15, 34.71], [-3.55, 8.9, 33.24], [-2.14, 7.55, 31.89], [-0.39, 8.31, 30.41], [-10.48, 10.11, 52.78], [-1.05, 8.65, 53.96], [-8.8, 1.16, 52.57], [-10.38, 2.24, 51.26], [-0.92, 0.92, 49.89], [-10.36, 10.14, 48.51], [-9.01, 0.93, 47.13], [-10.36, 2.24, 45.75], [-0.91, 0.93, 44.37], [-10.36, 10.13, 42.99], [-9.01, 0.93, 41.61], [-10.36, 2.24, 40.23], [-0.91, 0.93, 38.85], [-10.36, 10.13, 37.47], [-9.01, 0.93, 36.09], [-10.38, 2.22, 34.65], [-0.95, 0.87, 33.23], [-10.36, 10.1, 31.8], [-9.4, 1.41, 30.66], [-7.78, 2.22, 52.78], [-9.15, 0.76, 53.96], [-0.7, 3.79, 52.57], [-2.28, 4.87, 51.26], [-3.62, 3.55, 49.89], [-2.26, 2.25, 48.51], [-0.91, 3.56, 47.13], [-2.26, 4.87, 45.75], [-3.61, 3.56, 44.37], [-2.26, 2.24, 42.99], [-0.91, 3.56, 41.61], [-2.26, 4.87, 40.23], [-3.61, 3.56, 38.85], [-2.26, 2.24, 37.47], [-0.91, 3.56, 36.09], [-2.24, 4.89, 34.76], [-3.52, 3.59, 33.35], [-2.28, 2.26, 31.87], [-0.4, 3.04, 30.61], [-10.48, 4.85, 52.78], [-1.05, 3.39, 53.96], [-8.8, 6.42, 52.57], [-10.38, 7.5, 51.26], [-0.92, 6.18, 49.89], [-10.36, 4.88, 48.51], [-9.01, 6.19, 47.13], [-10.36, 7.5, 45.75], [-0.91, 6.19, 44.37], [-10.36, 4.87, 42.99], [-9.01, 6.19, 41.61], [-10.36, 7.5, 40.23], [-0.91, 6.19, 38.85], [-10.36, 4.87, 37.47], [-9.01, 6.19, 36.09], [-10.36, 7.5, 34.67], [-0.93, 6.13, 33.31], [-10.36, 4.84, 31.92], [-9.37, 6.67, 30.84], [-7.78, 7.48, 52.78], [-9.15, 6.02, 53.96], [-6.1, 9.05, 52.57], [-7.68, 10.13, 51.26], [-9.03, 8.81, 49.89], [-7.66, 7.51, 48.51], [-6.31, 8.82, 47.13], [-7.66, 10.13, 45.75], [-9.01, 8.82, 44.37], [-7.66, 7.5, 42.99], [-6.31, 8.82, 41.61], [-7.66, 10.13, 40.23], [-9.01, 8.82, 38.85], [-7.66, 7.5, 37.47], [-6.31, 8.82, 36.09], [-7.66, 10.15, 34.74], [-9.01, 8.92, 33.34], [-7.63, 7.51, 32.11], [-5.82, 8.25, 30.83], [-5.08, 10.11, 52.78], [-6.45, 8.65, 53.96], [-6.1, 3.79, 52.57], [-7.68, 4.87, 51.26], [-9.03, 3.55, 49.89], [-7.66, 2.25, 48.51], [-6.31, 3.56, 47.13], [-7.66, 4.87, 45.75], [-9.01, 3.56, 44.37], [-7.66, 2.24, 42.99], [-6.31, 3.56, 41.61], [-7.66, 4.87, 40.23], [-9.01, 3.56, 38.85], [-7.66, 2.24, 37.47], [-6.31, 3.56, 36.09], [-7.69, 4.85, 34.78], [-8.98, 3.59, 33.34], [-7.63, 2.31, 31.93], [-5.93, 3.29, 30.61], [-5.08, 4.85, 52.78], [-6.45, 3.39, 53.96]], "relaxed_positions_A": [[-4.5, 0.47, 6.52], [-6.3, 1.48, 7.79], [-4.5, 8.92, 7.81], [-6.31, 3.92, 8.28], [-6.3, 9.25, 9.4], [-4.5, 3.63, 9.86], [-6.3, 6.89, 9.98], [-4.5, 1.26, 10.59], [-4.5, 6.58, 11.58], [-6.3, 1.61, 12.17], [-4.5, 8.92, 12.28], [-6.3, 3.96, 12.83], [-6.3, 9.22, 13.88], [-4.5, 3.66, 14.43], [-6.3, 6.85, 14.49], [-4.5, 1.3, 15.04], [-4.5, 6.56, 16.08], [-6.3, 1.59, 16.63], [-4.5, 8.92, 16.69], [-6.3, 3.96, 17.24], [-6.3, 9.22, 18.29], [-4.5, 3.66, 18.84], [-6.3, 6.85, 18.9], [-4.5, 1.3, 19.45], [-4.5, 6.56, 20.49], [-6.3, 1.59, 21.04], [-4.5, 8.92, 21.1], [-6.3, 3.96, 21.65], [-6.3, 9.22, 22.7], [-4.5, 3.69, 23.27], [-6.3, 6.87, 23.19], [-4.47, 1.36, 23.92], [-4.58, 6.58, 24.85], [-6.31, 1.63, 25.42], [-4.47, 8.97, 25.43], [-6.37, 4.05, 28.19], [-6.28, 10.03, 26.72], [-3.74, 0.9, 28.62], [-6.4, 7.73, 28.65], [-4.65, 5.95, 28.64], [-0.89, 0.47, 6.52], [-2.69, 1.48, 7.79], [-0.9, 8.92, 7.81], [-2.7, 3.92, 8.28], [-2.7, 9.25, 9.4], [-0.9, 3.63, 9.86], [-2.7, 6.89, 9.98], [-0.89, 1.26, 10.59], [-0.9, 6.58, 11.58], [-2.69, 1.61, 12.17], [-0.9, 8.92, 12.28], [-2.7, 3.96, 12.83], [-2.7, 9.22, 13.88], [-0.9, 3.66, 14.43], [-2.7, 6.85, 14.49], [-0.9, 1.3, 15.04], [-0.9, 6.56, 16.08], [-2.7, 1.59, 16.63], [-0.9, 8.92, 16.69], [-2.7, 3.96, 17.24], [-2.7, 9.22, 18.29], [-0.9, 3.66, 18.84], [-2.7, 6.85, 18.9], [-0.9, 1.3, 19.45], [-0.9, 6.56, 20.49], [-2.7, 1.59, 21.04], [-0.9, 8.92, 21.1], [-2.7, 3.96, 21.65], [-2.7, 9.22, 22.7], [-0.9, 3.7, 23.26], [-2.74, 6.83, 23.31], [-0.91, 1.43, 24.05], [-0.89, 6.43, 24.84], [-2.72, 1.62, 25.62], [-0.87, 8.79, 25.55], [-3.24, 2.89, 27.59], [-2.7, 8.91, 27.11], [-0.79, 3.28, 28.43], [-2.79, 6.42, 27.29], [-0.93, 6.29, 28.9], [-8.1, 0.47, 6.52], [-9.9, 1.48, 7.79], [-8.1, 8.92, 7.81], [-9.91, 3.92, 8.28], [-9.9, 9.25, 9.4], [-8.11, 3.63, 9.86], [-9.9, 6.89, 9.98], [-8.1, 1.26, 10.59], [-8.1, 6.58, 11.58], [-9.9, 1.61, 12.17], [-8.1, 8.92, 12.28], [-9.91, 3.96, 12.83], [-9.91, 9.22, 13.88], [-8.1, 3.66, 14.43], [-9.91, 6.85, 14.49], [-8.1, 1.3, 15.04], [-8.1, 6.56, 16.08], [-9.91, 1.59, 16.63], [-8.1, 8.92, 16.69], [-9.91, 3.96, 17.24], [-9.91, 9.22, 18.29], [-8.1, 3.66, 18.84], [-9.91, 6.85, 18.9], [-8.1, 1.3, 19.45], [-8.1, 6.56, 20.49], [-9.91, 1.59, 21.04], [-8.1, 8.92, 21.1], [-9.91, 3.96, 21.65], [-9.91, 9.22, 22.7], [-8.1, 3.67, 23.26], [-9.85, 6.83, 23.32], [-8.12, 1.32, 23.87], [-8.0, 6.57, 24.87], [-9.86, 1.55, 25.55], [-8.1, 8.95, 25.47], [-9.3, 2.9, 27.46], [-9.86, 8.87, 27.17], [-8.74, 0.97, 28.67], [-9.85, 6.36, 27.33], [-8.1, 5.92, 28.87], [-3.41, 1.16, 52.54], [-4.99, 2.24, 51.23], [-6.33, 0.92, 49.85], [-4.97, 10.14, 48.47], [-3.62, 0.93, 47.1], [-4.97, 2.25, 45.72], [-6.32, 0.93, 44.34], [-4.97, 10.13, 42.96], [-3.62, 0.93, 41.58], [-4.97, 2.25, 40.2], [-6.32, 0.93, 38.81], [-4.97, 10.13, 37.43], [-3.62, 0.93, 36.05], [-4.96, 2.23, 34.63], [-6.37, 0.9, 33.27], [-4.99, 10.19, 31.81], [-4.2, 1.54, 30.6], [-2.39, 2.22, 52.74], [-3.76, 0.76, 53.92], [-3.41, 6.42, 52.54], [-4.99, 7.5, 51.23], [-6.33, 6.18, 49.85], [-4.97, 4.88, 48.47], [-3.62, 6.19, 47.1], [-4.97, 7.5, 45.72], [-6.32, 6.19, 44.34], [-4.97, 4.88, 42.96], [-3.62, 6.19, 41.58], [-4.97, 7.5, 40.2], [-6.32, 6.19, 38.81], [-4.97, 4.88, 37.43], [-3.62, 6.19, 36.05], [-4.93, 7.53, 34.63], [-6.36, 6.12, 33.42], [-4.99, 4.85, 32.04], [-4.05, 6.62, 30.87], [-2.39, 7.48, 52.74], [-3.76, 6.02, 53.92], [-0.71, 9.05, 52.54], [-2.29, 10.13, 51.23], [-3.63, 8.81, 49.85], [-2.27, 7.51, 48.47], [-0.92, 8.82, 47.1], [-2.27, 10.13, 45.72], [-3.62, 8.82, 44.34], [-2.27, 7.5, 42.96], [-0.92, 8.82, 41.58], [-2.27, 10.13, 40.2], [-3.62, 8.82, 38.81], [-2.27, 7.5, 37.43], [-0.92, 8.82, 36.05], [-2.27, 10.14, 34.69], [-3.56, 8.89, 33.21], [-2.13, 7.55, 31.86], [-0.38, 8.31, 30.39], [-10.49, 10.11, 52.74], [-1.06, 8.65, 53.92], [-8.81, 1.16, 52.54], [-10.39, 2.24, 51.23], [-0.93, 0.92, 49.85], [-10.37, 10.14, 48.47], [-9.02, 0.93, 47.1], [-10.37, 2.25, 45.72], [-0.92, 0.93, 44.34], [-10.37, 10.13, 42.96], [-9.02, 0.93, 41.58], [-10.37, 2.25, 40.2], [-0.92, 0.93, 38.81], [-10.37, 10.13, 37.43], [-9.02, 0.93, 36.05], [-10.4, 2.21, 34.61], [-0.97, 0.85, 33.21], [-10.37, 10.1, 31.79], [-9.42, 1.4, 30.65], [-7.79, 2.22, 52.74], [-9.16, 0.76, 53.92], [-0.71, 3.79, 52.54], [-2.29, 4.87, 51.23], [-3.63, 3.55, 49.85], [-2.27, 2.25, 48.47], [-0.92, 3.56, 47.1], [-2.27, 4.88, 45.72], [-3.62, 3.56, 44.34], [-2.27, 2.25, 42.96], [-0.92, 3.56, 41.58], [-2.27, 4.88, 40.2], [-3.62, 3.56, 38.81], [-2.27, 2.25, 37.43], [-0.92, 3.56, 36.05], [-2.25, 4.88, 34.73], [-3.53, 3.58, 33.33], [-2.29, 2.25, 31.83], [-0.42, 3.03, 30.58], [-10.49, 4.85, 52.74], [-1.06, 3.39, 53.92], [-8.81, 6.42, 52.54], [-10.39, 7.5, 51.23], [-0.93, 6.18, 49.85], [-10.37, 4.88, 48.47], [-9.02, 6.19, 47.1], [-10.37, 7.5, 45.72], [-0.92, 6.19, 44.34], [-10.37, 4.88, 42.96], [-9.02, 6.19, 41.58], [-10.37, 7.5, 40.2], [-0.92, 6.19, 38.81], [-10.37, 4.88, 37.43], [-9.02, 6.19, 36.05], [-10.37, 7.5, 34.63], [-0.95, 6.13, 33.28], [-10.37, 4.83, 31.89], [-9.38, 6.65, 30.8], [-7.79, 7.48, 52.74], [-9.16, 6.02, 53.92], [-6.11, 9.05, 52.54], [-7.69, 10.13, 51.23], [-9.04, 8.81, 49.85], [-7.67, 7.51, 48.47], [-6.32, 8.82, 47.1], [-7.67, 10.13, 45.72], [-9.02, 8.82, 44.34], [-7.67, 7.5, 42.96], [-6.32, 8.82, 41.58], [-7.67, 10.13, 40.2], [-9.02, 8.82, 38.81], [-7.67, 7.5, 37.43], [-6.32, 8.82, 36.05], [-7.66, 10.16, 34.72], [-9.0, 8.92, 33.32], [-7.64, 7.51, 32.08], [-5.83, 8.22, 30.76], [-5.09, 10.11, 52.74], [-6.46, 8.65, 53.92], [-6.11, 3.79, 52.54], [-7.69, 4.87, 51.23], [-9.04, 3.55, 49.85], [-7.67, 2.25, 48.47], [-6.32, 3.56, 47.1], [-7.67, 4.88, 45.72], [-9.02, 3.56, 44.34], [-7.67, 2.25, 42.96], [-6.32, 3.56, 41.58], [-7.67, 4.88, 40.2], [-9.02, 3.56, 38.81], [-7.67, 2.25, 37.43], [-6.32, 3.56, 36.05], [-7.71, 4.85, 34.76], [-8.99, 3.59, 33.31], [-7.65, 2.31, 31.89], [-5.93, 3.28, 30.56], [-5.09, 4.85, 52.74], [-6.46, 3.39, 53.92]], "largest_force_eV_per_A": 0.022}, "notes_on_the_results": {"warnings": ["The joined cell has rearranged, moving an atom of S in GeS by 3.0 Å, and another search could end elsewhere.", "The crystals have begun to react or mix, and the values include that. These atoms have lost at least half of their shortest bonds to their own crystal, and are bonded to the other: 1 Ge of GeS (from S to Si) and 1 S of GeS (from Ge to Si).", "Alone, the slab of Si has rearranged, moving an atom of Si by 1.3 Å. Its bare levels are that slab's, and the work is measured against it."]}, "run_times": ["structure search with the learned potential PET-MAD and D3 (272 atoms): 930 s on 16 vCPUs (AMD EPYC).", "r²SCAN+rVV10 potentials and edges of a bulk crystal in our DFT code, 2 runs (2 to 8 atoms): 5 to 6 s each on 16 vCPUs (Intel Xeon).", "HSE06 band edges of a bulk crystal in our DFT code, 2 runs (2 to 8 atoms): 6 s each on 16 vCPUs (AMD EPYC, Intel Xeon).", "r²SCAN+rVV10 relaxation of a slab in our DFT code, 3 runs (120 to 272 atoms): 207 to 728 s each on 16 vCPUs (AMD EPYC).", "r²SCAN+rVV10 single point of a slab in our DFT code, 3 runs (120 to 272 atoms): 49 to 250 s each on 16 vCPUs (AMD EPYC)."]}